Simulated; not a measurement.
{"material": "R-3c Cr₂O₃(01-12) on Cm AlGa₃N₄(010) [wurtzite (11-20)]", "family": "junctions of semiconductors and insulators", "design": {"substrate": "AlGa3N4", "film": "Cr2O3", "fit": 1}, "method": "One abrupt interface between two stoichiometric slabs in vacuum, at 0 K, with the film strained to the substrate. Indices are on the axes of each space group's standard setting. Each crystal was relaxed beforehand in r²SCAN+rVV10 in VASP. The learned potential PET-MAD ranked its faces and endings, and with D3 chose the arrangement, and but for magnetic metals and some other magnets set the film's thinning and inner displacements and each slab's far face, which DFT holds as they are. r²SCAN+rVV10 in our DFT code (PAW, 480 eV, dipole correction) relaxed up to 6 Å on each side of the interface, and the same atoms of each slab alone, for up to three pairs of endings. The values are those of the pair with the highest work of separation less the cost of its two cuts, which is the potential's less what the bare slabs gain in DFT. Band edges are those of the unstrained bulk crystals in HSE06, plus any spin–orbit shift from r²SCAN in VASP, lined up by the atoms' potentials in each slab's middle, and followed to the interface along any field there.", "check_against_measurements": {"summary": "The valence offsets were compared with published measurements on 103 pairs, whatever face was measured, and the conduction offsets on 40, many of them derived from measured gaps. They were 0.91 and 0.93 eV off (root mean square). Half of the valence offsets were within 0.38 eV, but 19 missed by over 1 eV, and the worst by 3.9 eV. Sorted afterwards, those with a face that is said to be made neutral by a partly filled plane, or with a warning of a field, did no better than predicting no change, and those with a gap of over 6 eV were about 1.2 eV off. The work and the dipole are unchecked. About a fifth of the library was added after this comparison: most of its magnets, ordered alloys and semimetals, every crystal of over 24 atoms, and those with Pr, Nd or a noble gas.", "properties": {"valence offset": {"bar": "missed, with a mean error in a change of 0.92 eV, against a bar of 0.35 and 1.76 for predicting no change", "least_change_taken_as_resolved": "0.95 eV"}, "conduction offset": {"bar": "missed, with a mean error in a change of 0.70 eV, against a bar of 0.35 and 1.42 for predicting no change", "least_change_taken_as_resolved": "0.95 eV"}}}, "known_limit": "Our DFT code often warns that a k-mesh, which is shifted off Γ, lacks the crystal's symmetry. For 107 bulk crystals with that warning, the HSE06 gaps were within 0.1 eV of VASP's. Its effect on the slabs is untested.", "warnings": ["HSE06 can miss a magnet's gap by over 1 eV. It makes those of iron(III)'s and chromium(III)'s oxides too wide, and those of manganese(II)'s compounds too narrow.", "AlGa₃N₄ is a small ordered cell, which stands for a crystal whose mixed atoms are usually disordered. Its gap and band edges may differ from a random one's by a few tenths of an eV.", "Nothing tests how far the two crystals would react in time, or whether this interface could be grown. Other faces, endings or oxygen contents can give very different values."], "substrate": {"formula": "AlGa3N4", "space_group": "Cm", "lattice_lengths_A": [11.642, 3.161, 5.475], "face": "(010)", "cells_in_the_ending": 1, "outer_planes_before_relaxing": "AlGa₃N₄, AlGa₃N₄ at 1.6 Å", "on_the_relaxed_bare_face": "each element's outermost atom lies at a depth of 0.0 Å for N, 0.2 Å for Ga and 0.3 Å for Al", "hse06_gap_eV": 3.73, "r2scan_rvv10_gap_without_spin_orbit_coupling_eV": 2.87, "spin_orbit_coupling_included": true, "bare_ionisation_energy_eV": 6.68, "bare_electron_affinity_eV": 2.95}, "film": {"formula": "Cr2O3", "space_group": "R-3c", "lattice_lengths_A": [4.943, 4.943, 13.626], "face": "(01-12)", "cells_in_the_ending": 1, "outer_planes_before_relaxing": "O₂, Cr₂ at 0.4 Å, O₂ at 1.1 Å, Cr₂ at 1.8 Å", "on_the_relaxed_bare_face": "each element's outermost atom lies at a depth of 0.0 Å for O and 0.4 Å for Cr", "space_group_note": "The group is that without the spins. The cell was relaxed in a magnetic order of lower symmetry.", "note": "The lattice lengths are the unstrained crystal's, and the bare levels the strained film's.", "hse06_gap_eV": 4.54, "r2scan_rvv10_gap_without_spin_orbit_coupling_eV": 2.59, "spin_orbit_coupling_included": false, "bare_ionisation_energy_eV": 6.91, "bare_electron_affinity_eV": 2.37}, "fit": "2 cells of Cr₂O₃(01-12) on 1 of AlGa₃N₄(010), with [01-1-1] along [001], in 56.3 Å² and 196 atoms; the film is strained by +3.9% and +2.1% in the plane and −3.2% along its normal", "values": {"valence_offset_eV": -0.38, "conduction_offset_eV": 0.44, "work_of_separation_J_per_m2": 3.11, "shortest_distance_across_A": 1.87, "interface_dipole_eV": -0.15, "alignment": "straddling (type I), with the lower conduction edge in AlGa₃N₄ and the higher valence edge in AlGa₃N₄"}, "standard_errors": {}, "definitions": {"valence_offset_eV": "The film's valence edge less the substrate's.", "conduction_offset_eV": "The film's conduction edge less the substrate's.", "work_of_separation_J_per_m2": "The energy to part the interface into two relaxed slabs, with the film still strained.", "shortest_distance_across_A": "The shortest distance between an atom of the substrate and one of the film.", "interface_dipole_eV": "How far joining raises the film's levels against the substrate's, from where a common vacuum level puts them."}, "search": ["the learned potential PET-MAD, with D3's dispersion, relaxed 32 placings, and has a work of separation of 3.20 J/m² for this one", "AlGa₃N₄ ends, before relaxing and in one cell of its face, in AlGa₃N₄, AlGa₃N₄ at 1.6 Å", "Cr₂O₃ ends, before relaxing and in one cell of its face, in O₂, Cr₂ at 0.4 Å, O₂ at 1.1 Å, Cr₂ at 1.8 Å", "AlGa₃N₄'s indices are on its ordered cell's axes, and its (010) is the (11-20) face of its parent wurtzite", "the potential has no spin, and was given Ga in place of Cr"], "other_endings": [], "bonding": "shortest distance across 1.87 Å (O–Al, the film's atom first); contacts within 1.17 times their covalent radii and 0.7 Å of both atoms' shortest: O–Al 1.8 per nm² at 1.87 Å, O–Ga 5.3 per nm² at 1.93–1.99 Å, Cr–N 7.1 per nm² at 2.02–2.04 Å", "magnetism": ["bulk Cr₂O₃ is antiferromagnetic, with 2.8 µB on Cr, which came lowest from 10 collinear starts in VASP's r²SCAN before it was relaxed, by 23 meV for each magnetic atom; longer and non-collinear orders weren't tried, and the real crystal's may differ", "in our DFT code's spheres, which differ from VASP's, its magnetic atoms nearest the interface have 2.4 µB on Cr, against 2.3 µB on Cr at the bare face; inside the slab they have 2.3 µB on Cr", "Cr₂O₃'s cells are counted as magnetic ones, and its slab's moments needn't cancel", "with spins started as in the bulk, the joined cell has 0.0 µB, and its parts 0.0"], "moments_of_the_structures_atoms_bohr_magnetons": [-0.0, 0.0, -0.0, -0.0, -0.0, -0.0, -0.0, -0.0, 0.0, -0.0, 0.0, -0.0, 0.0, -0.0, -0.0, -0.0, 0.0, 0.0, -0.0, 0.0, 0.0, -0.0, 0.0, 0.0, -0.0, 0.0, 0.0, 0.0, -0.0, -0.0, -0.0, 0.0, -0.0, -0.0, -0.0, -0.0, -0.0, 0.0, 0.0, 0.0, 0.0, 0.0, 0.0, -0.0, -0.0, -0.0, -0.0, -0.0, -0.0, -0.0, -0.0, -0.0, -0.0, 0.0, 0.0, 0.0, 0.0, 0.0, 0.0, 0.0, -0.0, -0.0, -0.0, -0.0, -0.0, -0.0, -0.0, -0.0, 0.0, 0.0, 0.0, 0.0, 0.0, 0.0, 0.0, 0.0, -0.0, -0.0, -0.0, -0.0, 0.0, 0.0, 0.0, 0.0, 0.0, 0.01, 0.0, 0.01, 0.01, 0.0, 0.01, 0.0, -0.0, -0.01, -0.0, -0.01, 0.0, 0.0, -2.33, -2.33, -0.02, -0.02, 2.29, 2.3, -0.0, -0.0, 0.01, 0.02, -2.29, -2.28, 0.0, 0.0, 2.3, 2.33, -0.02, -0.01, 0.02, 0.01, -2.29, -2.31, -0.01, 0.01, 2.29, 2.31, -0.02, -0.01, 0.02, 0.01, -2.34, -2.34, 0.0, -0.0, 2.37, 2.37, -0.02, -0.01, 0.02, 0.01, -2.36, -2.36, -0.0, 0.01, 2.42, 2.41, -0.01, -0.02, 0.0, 0.0, -2.33, -2.33, -0.02, -0.02, 2.29, 2.3, -0.0, -0.0, 0.01, 0.02, -2.29, -2.28, 0.0, 0.0, 2.3, 2.33, -0.02, -0.01, 0.02, 0.01, -2.29, -2.31, -0.01, 0.01, 2.29, 2.31, -0.02, -0.01, 0.02, 0.01, -2.34, -2.34, 0.0, -0.0, 2.37, 2.36, -0.02, -0.01, 0.02, 0.01, -2.36, -2.35, -0.0, 0.01, 2.43, 2.43, -0.01, -0.02], "structure": {"cell_A": [[5.475, 0.0, 0.0], [0.001, 10.274, 0.0], [0.0, 0.0, 50.4]], "symbols": "Ga Ga Ga Al N N N N Ga Ga Ga Al N N N N Ga Ga Ga Al N N N N Ga Ga Ga Al N N N N Ga Ga Ga Al N N N N Ga Ga Ga Al N N N N Ga Ga Ga Al N N N N Ga Ga Ga Al N N N N Ga Ga Ga Al N N N N Ga Ga Ga Al N N N N Ga Ga Ga Al N N N N Ga Ga Ga Al N N N N O O Cr Cr O O Cr Cr O O O O Cr Cr O O Cr Cr O O O O Cr Cr O O Cr Cr O O O O Cr Cr O O Cr Cr O O O O Cr Cr O O Cr Cr O O O O Cr Cr O O Cr Cr O O O O Cr Cr O O Cr Cr O O O O Cr Cr O O Cr Cr O O O O Cr Cr O O Cr Cr O O O O Cr Cr O O Cr Cr O O", "substrate_atoms": 96, "positions_from_the_learned_potential_A": [[2.54, 5.03, 7.89], [1.08, 2.45, 7.91], [2.56, 10.17, 7.9], [1.09, 7.61, 7.93], [2.76, 3.22, 7.75], [0.88, 0.65, 7.64], [2.71, 8.36, 7.7], [0.9, 5.85, 7.69], [5.45, 0.0, 9.21], [3.67, 7.72, 9.22], [5.46, 5.15, 9.21], [3.66, 2.59, 9.25], [0.04, 8.32, 9.28], [3.65, 5.78, 9.26], [5.44, 3.2, 9.26], [3.65, 0.69, 9.25], [2.73, 5.14, 10.86], [0.92, 2.58, 10.87], [2.74, 0.01, 10.87], [0.92, 7.72, 10.87], [2.78, 3.17, 10.85], [0.9, 0.63, 10.83], [2.71, 8.34, 10.85], [0.91, 5.81, 10.84], [5.48, 10.27, 12.43], [3.65, 7.72, 12.43], [0.01, 5.16, 12.43], [3.65, 2.59, 12.43], [0.04, 8.31, 12.43], [3.65, 5.77, 12.43], [5.44, 3.21, 12.43], [3.66, 0.69, 12.43], [2.74, 5.14, 14.01], [0.91, 2.58, 14.01], [2.75, 0.02, 14.01], [0.92, 7.72, 14.01], [2.78, 3.17, 14.01], [0.91, 0.64, 14.01], [2.7, 8.34, 14.01], [0.92, 5.83, 14.01], [5.48, 10.27, 15.59], [3.65, 7.72, 15.59], [0.01, 5.16, 15.59], [3.65, 2.59, 15.59], [0.04, 8.31, 15.59], [3.65, 5.77, 15.59], [5.44, 3.21, 15.59], [3.66, 0.69, 15.59], [2.74, 5.14, 17.17], [0.91, 2.58, 17.17], [2.75, 0.02, 17.17], [0.92, 7.72, 17.17], [2.78, 3.17, 17.17], [0.91, 0.64, 17.17], [2.7, 8.34, 17.17], [0.92, 5.83, 17.17], [5.48, 10.27, 18.75], [3.65, 7.72, 18.75], [0.01, 5.16, 18.75], [3.65, 2.59, 18.75], [0.04, 8.31, 18.75], [3.65, 5.77, 18.75], [5.44, 3.21, 18.75], [3.66, 0.69, 18.75], [2.74, 5.14, 20.33], [0.92, 2.59, 20.32], [2.75, 0.02, 20.33], [0.92, 7.72, 20.32], [2.78, 3.18, 20.32], [0.91, 0.64, 20.32], [2.7, 8.35, 20.32], [0.92, 5.82, 20.33], [5.47, 10.27, 21.9], [3.66, 7.73, 21.89], [0.0, 5.15, 21.89], [3.66, 2.59, 21.9], [0.04, 8.31, 21.89], [3.65, 5.78, 21.91], [5.45, 3.2, 21.9], [3.65, 0.69, 21.91], [2.72, 5.15, 23.5], [0.95, 2.57, 23.47], [2.72, 0.05, 23.51], [0.93, 7.7, 23.46], [2.78, 3.21, 23.46], [0.9, 0.63, 23.48], [2.69, 8.38, 23.46], [0.91, 5.81, 23.48], [5.4, 10.24, 25.0], [3.67, 7.78, 24.98], [5.42, 5.11, 24.99], [3.69, 2.66, 25.01], [0.03, 8.27, 24.95], [3.61, 5.87, 25.06], [5.47, 3.14, 24.98], [3.61, 0.78, 25.06], [3.59, 3.64, 42.75], [0.86, 4.71, 42.76], [4.51, 0.1, 42.33], [1.78, 3.11, 42.32], [3.08, 1.29, 41.82], [0.34, 1.92, 41.83], [4.26, 2.82, 41.05], [1.52, 0.39, 41.05], [4.98, 4.63, 40.58], [2.23, 3.72, 40.56], [1.34, 1.14, 39.28], [4.1, 2.09, 39.28], [2.08, 2.9, 38.87], [4.82, 0.31, 38.88], [0.58, 3.93, 38.15], [3.34, 4.49, 38.19], [1.83, 0.29, 37.53], [4.57, 2.84, 37.49], [2.62, 2.14, 37.1], [5.34, 1.13, 37.09], [4.45, 3.71, 35.73], [1.73, 4.72, 35.74], [5.24, 0.42, 35.3], [2.5, 3.01, 35.34], [3.73, 1.36, 34.64], [1.01, 1.93, 34.68], [4.98, 2.86, 34.02], [2.25, 0.27, 33.98], [0.29, 4.71, 33.59], [3.02, 3.69, 33.58], [2.13, 1.14, 32.22], [4.88, 2.16, 32.23], [2.92, 2.99, 31.79], [0.17, 0.44, 31.83], [1.41, 3.97, 31.1], [4.16, 4.52, 31.1], [2.65, 0.4, 30.43], [5.39, 2.98, 30.42], [3.41, 2.18, 30.06], [0.66, 1.21, 30.07], [5.22, 3.76, 28.62], [2.49, 4.76, 28.68], [0.47, 0.42, 28.36], [3.25, 2.95, 28.32], [4.49, 1.43, 27.6], [1.75, 1.94, 27.6], [0.36, 2.98, 26.9], [2.92, 0.34, 26.85], [0.96, 4.91, 26.58], [3.42, 3.6, 26.52], [3.59, 8.78, 42.75], [0.86, 9.84, 42.76], [4.51, 5.24, 42.33], [1.78, 8.25, 42.32], [3.08, 6.42, 41.82], [0.34, 7.06, 41.83], [4.26, 7.96, 41.05], [1.52, 5.53, 41.05], [4.99, 9.77, 40.58], [2.23, 8.86, 40.56], [1.34, 6.27, 39.28], [4.1, 7.23, 39.28], [2.08, 8.04, 38.87], [4.82, 5.45, 38.88], [0.58, 9.06, 38.15], [3.34, 9.63, 38.19], [1.83, 5.43, 37.53], [4.57, 7.98, 37.49], [2.62, 7.28, 37.1], [5.35, 6.26, 37.09], [4.45, 8.84, 35.73], [1.73, 9.86, 35.74], [5.24, 5.56, 35.3], [2.5, 8.14, 35.34], [3.73, 6.49, 34.64], [1.02, 7.06, 34.68], [4.98, 8.0, 34.02], [2.25, 5.41, 33.98], [0.29, 9.85, 33.59], [3.02, 8.83, 33.58], [2.13, 6.27, 32.22], [4.88, 7.29, 32.23], [2.92, 8.13, 31.79], [0.17, 5.58, 31.83], [1.41, 9.11, 31.11], [4.16, 9.66, 31.11], [2.65, 5.54, 30.42], [5.39, 8.12, 30.42], [3.41, 7.31, 30.06], [0.66, 6.35, 30.06], [5.23, 8.89, 28.65], [2.49, 9.91, 28.69], [0.46, 5.57, 28.35], [3.23, 8.09, 28.34], [4.48, 6.57, 27.6], [1.74, 7.1, 27.58], [0.31, 8.13, 26.9], [2.91, 5.47, 26.84], [0.97, 10.04, 26.58], [3.53, 8.79, 26.58]], "relaxed_positions_A": [[2.54, 5.03, 7.89], [1.08, 2.45, 7.91], [2.56, 10.17, 7.9], [1.09, 7.61, 7.93], [2.76, 3.22, 7.75], [0.88, 0.65, 7.64], [2.71, 8.36, 7.7], [0.9, 5.85, 7.69], [5.45, 0.0, 9.21], [3.67, 7.72, 9.22], [5.46, 5.15, 9.21], [3.66, 2.59, 9.25], [0.04, 8.32, 9.28], [3.65, 5.78, 9.26], [5.44, 3.2, 9.26], [3.65, 0.69, 9.25], [2.73, 5.14, 10.86], [0.92, 2.58, 10.87], [2.74, 0.01, 10.87], [0.92, 7.72, 10.87], [2.78, 3.17, 10.85], [0.9, 0.63, 10.83], [2.71, 8.34, 10.85], [0.91, 5.81, 10.84], [5.48, 10.27, 12.43], [3.65, 7.72, 12.43], [0.01, 5.16, 12.43], [3.65, 2.59, 12.43], [0.04, 8.31, 12.43], [3.65, 5.77, 12.43], [5.44, 3.21, 12.43], [3.66, 0.69, 12.43], [2.74, 5.14, 14.01], [0.91, 2.58, 14.01], [2.75, 0.02, 14.01], [0.92, 7.72, 14.01], [2.78, 3.17, 14.01], [0.91, 0.64, 14.01], [2.7, 8.34, 14.01], [0.92, 5.83, 14.01], [5.48, 10.27, 15.59], [3.65, 7.72, 15.59], [0.01, 5.16, 15.59], [3.65, 2.59, 15.59], [0.04, 8.31, 15.59], [3.65, 5.77, 15.59], [5.44, 3.21, 15.59], [3.66, 0.69, 15.59], [2.74, 5.14, 17.17], [0.91, 2.58, 17.17], [2.75, 0.02, 17.17], [0.92, 7.72, 17.17], [2.78, 3.17, 17.17], [0.91, 0.64, 17.17], [2.7, 8.34, 17.17], [0.92, 5.83, 17.17], [5.48, 10.27, 18.75], [3.65, 7.72, 18.75], [0.01, 5.16, 18.75], [3.65, 2.59, 18.75], [0.04, 8.31, 18.75], [3.65, 5.77, 18.75], [5.44, 3.21, 18.75], [3.66, 0.69, 18.75], [2.74, 5.13, 20.33], [0.93, 2.58, 20.31], [2.75, 0.02, 20.33], [0.93, 7.72, 20.31], [2.78, 3.18, 20.33], [0.92, 0.64, 20.32], [2.71, 8.35, 20.32], [0.93, 5.82, 20.32], [5.48, 10.26, 21.89], [3.67, 7.72, 21.89], [0.01, 5.15, 21.89], [3.68, 2.59, 21.9], [0.05, 8.31, 21.88], [3.66, 5.78, 21.92], [5.46, 3.2, 21.88], [3.66, 0.69, 21.92], [2.74, 5.15, 23.51], [0.96, 2.55, 23.45], [2.75, 0.04, 23.52], [0.95, 7.7, 23.44], [2.8, 3.2, 23.47], [0.92, 0.63, 23.48], [2.71, 8.37, 23.46], [0.93, 5.81, 23.48], [5.42, 10.22, 24.99], [3.71, 7.74, 24.95], [5.44, 5.09, 24.98], [3.72, 2.64, 24.99], [0.05, 8.27, 24.92], [3.63, 5.85, 25.08], [5.49, 3.13, 24.94], [3.64, 0.77, 25.08], [3.55, 3.65, 42.86], [0.82, 4.71, 42.86], [4.48, 0.11, 42.43], [1.74, 3.12, 42.43], [3.04, 1.29, 41.93], [0.3, 1.93, 41.93], [4.22, 2.83, 41.15], [1.48, 0.4, 41.15], [4.95, 4.64, 40.68], [2.2, 3.72, 40.67], [1.3, 1.14, 39.39], [4.06, 2.1, 39.39], [2.04, 2.91, 38.97], [4.78, 0.32, 38.99], [0.54, 3.93, 38.26], [3.3, 4.5, 38.29], [1.79, 0.3, 37.64], [4.53, 2.85, 37.59], [2.58, 2.15, 37.2], [5.31, 1.13, 37.19], [4.42, 3.71, 35.84], [1.69, 4.73, 35.85], [5.2, 0.43, 35.4], [2.46, 3.01, 35.45], [3.69, 1.36, 34.75], [0.98, 1.93, 34.78], [4.94, 2.87, 34.13], [2.21, 0.28, 34.08], [0.25, 4.72, 33.69], [2.98, 3.7, 33.68], [2.09, 1.14, 32.33], [4.84, 2.16, 32.34], [2.88, 3.0, 31.89], [0.13, 0.45, 31.94], [1.31, 4.0, 31.22], [4.05, 4.53, 31.23], [2.47, 0.4, 30.54], [5.21, 2.99, 30.55], [3.36, 2.16, 30.15], [0.63, 1.24, 30.16], [5.16, 3.8, 28.76], [2.42, 4.74, 28.75], [0.6, 0.43, 28.37], [3.31, 2.95, 28.37], [4.5, 1.43, 27.65], [1.75, 1.97, 27.6], [0.16, 3.03, 26.97], [2.91, 0.36, 26.93], [1.0, 4.84, 26.59], [3.63, 3.64, 26.57], [3.56, 8.79, 42.86], [0.82, 9.85, 42.86], [4.48, 5.24, 42.43], [1.74, 8.26, 42.43], [3.04, 6.43, 41.93], [0.3, 7.07, 41.93], [4.22, 7.97, 41.15], [1.48, 5.54, 41.15], [4.95, 9.78, 40.68], [2.2, 8.86, 40.67], [1.3, 6.28, 39.39], [4.06, 7.24, 39.39], [2.04, 8.05, 38.97], [4.78, 5.46, 38.99], [0.54, 9.07, 38.26], [3.3, 9.64, 38.29], [1.79, 5.43, 37.64], [4.53, 7.98, 37.59], [2.58, 7.29, 37.2], [5.31, 6.27, 37.19], [4.42, 8.85, 35.84], [1.69, 9.87, 35.85], [5.2, 5.57, 35.4], [2.46, 8.15, 35.45], [3.69, 6.5, 34.75], [0.98, 7.07, 34.78], [4.94, 8.0, 34.13], [2.21, 5.42, 34.08], [0.25, 9.86, 33.69], [2.98, 8.84, 33.68], [2.09, 6.28, 32.33], [4.84, 7.3, 32.34], [2.88, 8.14, 31.89], [0.13, 5.58, 31.94], [1.32, 9.13, 31.22], [4.05, 9.67, 31.23], [2.47, 5.54, 30.54], [5.22, 8.13, 30.55], [3.36, 7.3, 30.16], [0.63, 6.38, 30.15], [5.18, 8.93, 28.77], [2.42, 9.88, 28.75], [0.6, 5.58, 28.37], [3.32, 8.09, 28.37], [4.5, 6.57, 27.64], [1.76, 7.11, 27.59], [0.17, 8.17, 26.96], [2.91, 5.48, 26.93], [1.0, 9.98, 26.59], [3.68, 8.83, 26.62]], "largest_force_eV_per_A": 0.077}, "run_times": ["structure search with the learned potential PET-MAD and D3 (196 atoms): 446 s on 16 vCPUs (AMD EPYC).", "r²SCAN+rVV10 potentials and edges of a bulk crystal in our DFT code, 2 runs (8 to 10 atoms): 8 to 21 s each on 16 vCPUs (AMD EPYC, Intel Xeon).", "HSE06 band edges of a bulk crystal in our DFT code, 2 runs (8 to 10 atoms): 14 to 43 s each on 16 vCPUs (Intel Xeon).", "r²SCAN+rVV10 relaxation of a slab in our DFT code, 3 runs (96 to 196 atoms): 62 to 3,859 s each on 16 vCPUs (AMD EPYC, Intel Xeon).", "r²SCAN+rVV10 single point of a slab in our DFT code, 3 runs (96 to 196 atoms): 41 to 813 s each on 16 vCPUs (AMD EPYC, Intel Xeon)."]}